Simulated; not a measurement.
{"formula": "Ti3TaIn2", "space_group": "P-3m1", "property": "Bader charges", "method": {"name": "r²SCAN, with Bader's analysis of the density", "program": "our DFT code", "known_error": "In our tests on over 100 crystals, our DFT code's and VASP's mean charges of an element differed by 0.01 e in the median, and by about 0.3 e at most, in perchlorates, where our DFT code's match a calculation with all the electrons."}, "notes": ["A Bader charge is not an oxidation state: in a salt it's usually smaller, and in an alloy it also counts how the atoms share the space.", "Our own script averages the atoms' charges, and gives any maximum of the density on a bond between two like atoms of a non-metal or metalloid to those atoms.", "Electrons between the atoms, as in an electride, count as an atom's unless the density has a maximum there.", "The values leave out spin–orbit coupling."], "caution": "The crystal's structure or ground state is in some doubt; see the notes after the results.", "structure": {"cell": {"a": 4.678, "c": 5.794}, "sites": [["Ti", "1a", 0, 0, 0], ["Ti", "2d", "1/3", "2/3", 0.3257], ["Ta", "1b", 0, 0, 0.5], ["In", "2d", "1/3", "2/3", 0.8069]], "relaxed_in": "r²SCAN", "starting_structure": "a guess, made by putting other elements into a known structure and scaling its cell"}, "values": {"mean_charges_e": {"Ti": 1.01, "Ta": -0.84, "In": -1.1}, "mean_basin_volumes_Å3": {"Ti": 12.5, "Ta": 24.1, "In": 24.1}}, "ground_state": {"method": "r²SCAN", "program": "our DFT code", "energy_above_hull_meV_per_atom": 19, "magnetic_order": "antiferromagnetic", "kind_of_order_is_decided_in_this_method": false}, "notes_on_the_results": {"notes": ["The remaining notes are on the crystal's structure and ground state.", "The magnetic order is undecided, since the lowest states are too close to rank with confidence. Only some starts reach its moments, and DFT often gives such a metal moments that the real one lacks, so this one's may not be real."]}, "run_times": {"this_property": ["Our DFT code, r²SCAN single point with Bader charges (12 atoms, 540 k-points, spin-polarised): 29 s on 16 vCPUs (AMD EPYC)."]}}